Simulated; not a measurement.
{"material": "P6₃/mmc La(0001) on P6₃/mmc MoSe₂(0001)", "family": "metals on semiconductors and insulators", "design": {"substrate": "MoSe2", "film": "La", "fit": 1}, "method": "One abrupt interface between two stoichiometric slabs in vacuum, at 0 K, with the film strained to the substrate. Indices are on the axes of each space group's standard setting. Each crystal was relaxed beforehand in r²SCAN+rVV10 in VASP. The learned potential PET-MAD ranked its faces and endings, and with D3 chose the arrangement, and but for magnetic metals and some other magnets set the film's thinning and inner displacements and each slab's far face, which DFT holds as they are. r²SCAN+rVV10 in our DFT code (PAW, 480 eV, dipole correction) relaxed up to 6 Å on each side of the interface, and the same atoms of each slab alone, for up to three pairs of endings. The values are those of the pair with the highest work of separation less the cost of its two cuts, which is the potential's less what the bare slabs gain in DFT. Band edges are those of the unstrained bulk crystals in HSE06, plus any spin–orbit shift from r²SCAN in VASP, lined up by the atoms' potentials in each slab's middle, and followed to the interface along any field there.", "check_against_measurements": {"summary": "The barriers were compared with published measurements on 249 pairs, whatever face was measured and with a pair's two barriers related by its measured gap, and were 0.45 eV off for electrons and 0.53 for holes (root mean square), with the largest misses on wide gaps. Their differences between two substrates under one metal beat predicting none, though for electrons only narrowly without the gaps of over 5 eV, but those between two metals on one substrate didn't: they were 0.44 eV off against 0.38, though 70% of those measured at 0.2 eV or more had the right sign. The works were compared with those of 62 pairs, mostly from liquid drops on ceramics or glass and then raised by 28% (the median by which the solid metals' calculated surface energies exceed their liquids' measured surface tensions), and were 0.76 J/m² too high on average, most of all on nitrides, SiC and diamond, and their differences were worse than predicting none (1.04 against 0.54 J/m²). The dipole is unchecked. Where two metals' barriers were calculated to differ by 0.65 eV or more, the measured difference was typically a third of that, so a ranking of metals is the calculation's, and may not hold in real contacts. The 25 electron barriers that were calculated at 0.6 eV or less, with 1.5 eV or more for holes, were 0.5 eV too low on average. About a fifth of the library was added after this comparison: most of its magnets, ordered alloys and semimetals, every crystal of over 24 atoms, and those with Pr, Nd or a noble gas. Eleven electron barriers with those metals, seven of them Cr's, were then 0.77 eV off, or 0.43 without Cr on BN, which was 2.2 eV too low. Three more were stopped unfinished.", "properties": {"electron barrier": {"bar": "missed, with an error in a change of substrate of 0.63 eV, against a bar of 0.40 and 1.31 for predicting no change", "least_change_taken_as_resolved": "0.65 eV"}, "hole barrier": {"bar": "missed, with an error in a change of substrate of 0.80 eV, against a bar of 0.40 and 1.71 for predicting no change", "least_change_taken_as_resolved": "0.8 eV"}}, "failed": {"a barrier's change between two metals on one substrate": "an error of 0.44 eV, against a bar of 0.40 and 0.38 for predicting no change", "work of separation": "an error in a change of 1.04 J/m², against a bar of 0.45 and 0.54 for predicting no change"}}, "known_limit": "Against measurements of liquid metals on crystals with a gap, this method's works of separation did worse than predicting no change. They are those of ideal, clean faces, and can be many times the measured ones, above all on diamond, SiC and nitrides.", "warnings": ["Nothing tests how far the two crystals would react in time, or whether this interface could be grown. Other faces, endings or oxygen contents can give very different values."], "caution": "Some of these results are doubtful; see the notes after them.", "substrate": {"formula": "MoSe2", "space_group": "P6_3/mmc", "lattice_lengths_A": [3.31, 3.31, 13.126], "face": "(0001)", "cells_in_the_ending": 1, "outer_planes_before_relaxing": "Se, Mo at 1.7 Å", "on_the_relaxed_bare_face": "each element's outermost atom lies at a depth of 0.0 Å for Se and 1.7 Å for Mo", "hse06_gap_eV": 1.4, "r2scan_rvv10_gap_without_spin_orbit_coupling_eV": 1.0, "spin_orbit_coupling_included": true, "bare_ionisation_energy_eV": 5.4, "bare_electron_affinity_eV": 4.0}, "film": {"formula": "La", "space_group": "P6_3/mmc", "lattice_lengths_A": [3.75, 3.75, 11.956], "face": "(0001)", "cells_in_the_ending": 1, "outer_planes_before_relaxing": "La, La at 3.0 Å", "note": "The lattice lengths are the unstrained crystal's, and the bare levels the strained film's.", "bare_work_function_eV": 3.36}, "fit": "3 cells of La(0001) on 4 of MoSe₂(0001), with [01-10] along [11-20], in 38.0 Å² and 60 atoms; the film is strained by +1.9% and +1.9% in the plane and −1.9% along its normal", "values": {"electron_barrier_eV": 0.44, "hole_barrier_eV": 0.97, "work_of_separation_J_per_m2": 1.32, "shortest_distance_across_A": 3.02, "interface_dipole_eV": -1.07}, "standard_errors": {}, "definitions": {"electron_barrier_eV": "The substrate's conduction edge less the Fermi level.", "hole_barrier_eV": "The Fermi level less the substrate's valence edge.", "work_of_separation_J_per_m2": "The energy to part the interface into two relaxed slabs, with the film still strained.", "shortest_distance_across_A": "The shortest distance between an atom of the substrate and one of the film.", "interface_dipole_eV": "How far joining raises the film's levels against the substrate's, from where a common vacuum level puts them."}, "search": ["the learned potential PET-MAD, with D3's dispersion, relaxed 32 placings, and has a work of separation of 1.37 J/m² for this one", "MoSe₂ ends, before relaxing and in one cell of its face, in Se, Mo at 1.7 Å", "La ends, before relaxing and in one cell of its face, in La, La at 3.0 Å"], "other_endings": [], "bonding": "shortest distance across 3.02 Å (La–Se, the film's atom first); contacts within 1.17 times their covalent radii and 0.7 Å of both atoms' shortest: La–Se 18.4 per nm² at 3.02–3.21 Å", "structure": {"cell_A": [[6.62, 0.0, 0.0], [-3.31, 5.733, 0.0], [0.0, 0.0, 48.0]], "symbols": "Se Mo Se Se Mo Se Se Mo Se Se Mo Se Se Mo Se Se Mo Se Se Mo Se Se Mo Se Se Mo Se Se Mo Se Se Mo Se Se Mo Se Se Mo Se Se Mo Se Se Mo Se Se Mo Se La La La La La La La La La La La La", "substrate_atoms": 48, "positions_from_the_learned_potential_A": [[1.66, 0.96, 6.98], [0.0, 1.91, 8.64], [1.66, 0.95, 10.29], [0.0, 1.91, 13.57], [1.66, 0.96, 15.23], [0.0, 1.91, 16.89], [1.66, 0.96, 20.13], [0.0, 1.91, 21.79], [1.66, 0.96, 23.45], [-0.0, 1.91, 26.59], [1.64, 0.96, 28.26], [-0.0, 1.92, 29.9], [0.0, 3.82, 6.98], [-1.65, 4.78, 8.64], [0.0, 3.82, 10.29], [-1.66, 4.78, 13.57], [0.0, 3.82, 15.23], [-1.66, 4.78, 16.89], [0.0, 3.82, 20.13], [-1.66, 4.78, 21.79], [0.0, 3.82, 23.45], [-1.67, 4.77, 26.62], [-0.0, 3.81, 28.27], [-1.63, 4.8, 29.96], [4.97, 0.96, 6.98], [3.31, 1.91, 8.64], [4.97, 0.95, 10.29], [3.31, 1.91, 13.57], [4.96, 0.96, 15.23], [3.31, 1.91, 16.89], [4.96, 0.96, 20.13], [3.31, 1.91, 21.79], [4.96, 0.96, 23.45], [3.31, 1.93, 26.62], [4.98, 0.96, 28.27], [3.31, 1.88, 29.95], [3.31, 3.82, 6.98], [1.66, 4.78, 8.64], [3.31, 3.82, 10.29], [1.66, 4.78, 13.57], [3.31, 3.82, 15.23], [1.66, 4.78, 16.89], [3.31, 3.82, 20.13], [1.66, 4.78, 21.79], [3.31, 3.82, 23.45], [1.67, 4.77, 26.63], [3.31, 3.82, 28.3], [1.63, 4.79, 29.96], [1.8, 5.04, 41.02], [-0.4, 1.22, 38.29], [1.86, 5.07, 35.56], [3.3, 3.81, 32.38], [1.8, 1.21, 41.02], [2.91, 3.13, 38.29], [1.94, 1.29, 35.25], [0.03, 5.69, 32.49], [-1.51, 3.13, 41.02], [-0.4, 5.04, 38.29], [-1.46, 3.24, 35.25], [-0.02, 1.79, 32.93]], "relaxed_positions_A": [[1.66, 0.96, 6.98], [0.0, 1.91, 8.64], [1.66, 0.95, 10.29], [0.0, 1.91, 13.57], [1.66, 0.96, 15.23], [0.0, 1.91, 16.89], [1.66, 0.96, 20.13], [0.0, 1.91, 21.79], [1.66, 0.96, 23.45], [-0.02, 1.85, 26.64], [1.61, 0.9, 28.32], [-0.02, 1.86, 30.01], [0.0, 3.82, 6.98], [-1.65, 4.78, 8.64], [0.0, 3.82, 10.29], [-1.66, 4.78, 13.57], [0.0, 3.82, 15.23], [-1.66, 4.78, 16.89], [0.0, 3.82, 20.13], [-1.66, 4.78, 21.79], [0.0, 3.82, 23.45], [-1.68, 4.71, 26.68], [-0.02, 3.74, 28.32], [-1.66, 4.72, 30.04], [4.97, 0.96, 6.98], [3.31, 1.91, 8.64], [4.97, 0.95, 10.29], [3.31, 1.91, 13.57], [4.96, 0.96, 15.23], [3.31, 1.91, 16.89], [4.96, 0.96, 20.13], [3.31, 1.91, 21.79], [4.96, 0.96, 23.45], [3.29, 1.86, 26.68], [4.97, 0.91, 28.32], [3.28, 1.82, 30.03], [3.31, 3.82, 6.98], [1.66, 4.78, 8.64], [3.31, 3.82, 10.29], [1.66, 4.78, 13.57], [3.31, 3.82, 15.23], [1.66, 4.78, 16.89], [3.31, 3.82, 20.13], [1.66, 4.78, 21.79], [3.31, 3.82, 23.45], [1.64, 4.72, 26.68], [3.29, 3.76, 28.36], [1.62, 4.74, 30.04], [1.87, 5.46, 41.41], [-0.33, 1.65, 38.68], [1.94, 5.28, 35.58], [3.25, 3.68, 32.52], [1.87, 1.64, 41.41], [2.98, 3.56, 38.68], [2.38, 1.74, 35.66], [-0.1, 5.62, 32.59], [-1.44, 3.55, 41.41], [-0.33, 5.47, 38.68], [-1.37, 3.89, 35.62], [-0.01, 1.79, 33.03]], "largest_force_eV_per_A": 0.078}, "notes_on_the_results": {"warnings": ["The joined cell has rearranged, moving an atom of La in La by 3.7 Å, and another search could end elsewhere.", "Alone, the slab of La has rearranged, moving an atom of La by 2.2 Å, much as in the joined cell. Its bare levels are that slab's, and the work is measured against it.", "In the joined cell, through much of the slab of La, some distances between neighbours have changed by about 0.5 Å beyond any strain, so it may no longer have the structure that is named."]}, "run_times": ["structure search with the learned potential PET-MAD and D3 (60 atoms): 111 s on 16 vCPUs (AMD EPYC).", "r²SCAN+rVV10 potentials and edges of a bulk crystal in our DFT code (6 atoms): 5 s on 16 vCPUs (AMD EPYC).", "HSE06 band edges of a bulk crystal in our DFT code (6 atoms): 9 s on 16 vCPUs (AMD EPYC).", "r²SCAN+rVV10 relaxation of a slab in our DFT code, 2 runs (48 to 60 atoms): 102 to 549 s each on 16 vCPUs (AMD EPYC, Intel Xeon).", "r²SCAN+rVV10 single point of a slab in our DFT code, 2 runs (48 to 60 atoms): 58 to 185 s each on 16 vCPUs (AMD EPYC, Intel Xeon).", "r²SCAN+rVV10 relaxation of a slab in our DFT code (12 atoms): 110 s on 16 vCPUs (AMD EPYC).", "r²SCAN+rVV10 single point of a slab in our DFT code (12 atoms): 47 s on 16 vCPUs (AMD EPYC)."]}